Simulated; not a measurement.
{"formula": "Tl2SbCl3F2", "space_group": "P-1", "property": "orbital make-up of the electronic states", "method": {"name": "r²SCAN+rVV10, with Löwdin's projections of the states", "program": "our DFT code", "known_error": "In our tests on 61 crystals, our DFT code and VASP agreed within 0.05 eV on a centre and 1 point on a share nine times in ten, but another choice of orbitals often changes a share by 10 to 60% of itself, and typically moves a centre by 0.1 eV, or by 0.3 for an early metal's d and 0.7 for a metal's p."}, "notes": ["Our DFT code projects the states on free atoms' orbitals, made orthogonal by Löwdin's method, and our own script averages over energy, so counts and shares are approximate.", "A shell's centre is the mean energy of the middle 80% of its filled states, over all its element's atoms, and its marks are the means around their 10% and 90% points. Its count includes its share of the bonds, so a formally empty shell has one too.", "What a shell has below the lowest energy that is counted, as in the 2s bands of N, O and F, is left out, so its count can be short.", "Energies are from the valence-band top, and states are counted down to −12 eV, or −17 for Tl 6s and Sb 5s. A shell may have gaps between its marks, so its centre is a mean and needn't be a level. Weight in a distant band can pull a mark far out, and the centre too.", "The shares of the highest filled and the lowest empty state are means over any states that are degenerate with them. Those within 0.3 eV can differ, since a flatter band nearby can outweigh that state.", "The rest of the states lies in shells that aren't named, such as most elements' outer s, or in no orbital, as between the atoms.", "These states are calculated without spin–orbit coupling, which would split Sb 5p and Tl 6p.", "The remaining notes are on the crystal's structure and ground state.", "Without spin–orbit coupling, the gap in r²SCAN+rVV10 of a halide of Tl or Pb is typically about 10% too narrow.", "With spin–orbit coupling a gap in r²SCAN+rVV10 is usually too narrow, so it needn't be nearer the real one than the gap without."], "structure": {"cell": {"a": 7.322, "b": 7.357, "c": 12.66, "alpha": 84.56, "beta": 79.27, "gamma": 61.14}, "sites": [["Tl", "2i", 0.1005, 1.0038, 0.681], ["Tl", "2i", 0.309, 0.3321, 0.0841], ["Tl", "2i", 0.4323, 0.3397, 0.6906], ["Sb", "1a", 0, 0, 0], ["Sb", "2i", 0.1969, 0.338, 0.3973], ["Cl", "1f", 0.5, 0, 0.5], ["Cl", "2i", 0.1462, 0.6684, 0.8783], ["Cl", "2i", 0.2008, 0.6965, 0.4984], ["Cl", "2i", 0.273, 0.1047, 0.8809], ["Cl", "2i", 0.292, 0.7741, 0.1227], ["F", "2i", 0.0186, 0.5472, 0.2993], ["F", "2i", 0.228, 0.1259, 0.3025], ["F", "2i", 0.4413, 0.3369, 0.3023]], "relaxed_in": "r²SCAN+rVV10", "starting_structure": "a guess, made by putting other elements into another crystal's structure, and relaxing or resizing it with learned potentials"}, "values": {"filled_shells": {"Tl 6s": {"electrons_per_atom": 2.0, "centre_eV": -3.34, "lower_mark_eV": -5.3, "upper_mark_eV": -1.0}, "Tl 6p": {"electrons_per_atom": 0.5, "centre_eV": -3.13, "lower_mark_eV": -5.1, "upper_mark_eV": -1.6}, "Sb 5s": {"electrons_per_atom": 1.7, "centre_eV": -6.84, "lower_mark_eV": -10.2, "upper_mark_eV": -0.4}, "Sb 5p": {"electrons_per_atom": 1.4, "centre_eV": -4.59, "lower_mark_eV": -6.0, "upper_mark_eV": -2.0}, "Cl 3p": {"electrons_per_atom": 5.4, "centre_eV": -2.37, "lower_mark_eV": -4.4, "upper_mark_eV": -1.0}, "F 2p": {"electrons_per_atom": 5.6, "centre_eV": -4.71, "lower_mark_eV": -6.5, "upper_mark_eV": -3.3}}, "shares_within_0.3_eV_of_the_valence_band_top_percent": {"Cl 3p": 67, "Sb 5s": 21, "Tl 6s": 7, "Tl 6p": 3, "F 2p": 1, "the rest": 1}, "shares_within_0.3_eV_of_the_conduction_band_bottom_percent": {"Sb 5p": 38, "Tl 6p": 35, "Cl 3p": 9, "F 2p": 4, "Sb 5s": 1, "Tl 6s": 1, "the rest": 13}, "shares_of_the_highest_filled_state_percent": {"Cl 3p": 61, "Tl 6s": 17, "Sb 5s": 17, "Tl 6p": 3, "F 2p": 1, "the rest": 1}, "shares_of_the_lowest_empty_state_percent": {"Sb 5p": 46, "Tl 6p": 26, "F 2p": 9, "Cl 3p": 4, "Sb 5s": 2, "the rest": 15}}, "ground_state": {"method": "r²SCAN+rVV10", "program": "our DFT code", "energy_above_hull_meV_per_atom": 5, "magnetic_order": "none"}, "run_times": {"this_property": ["Our DFT code, r²SCAN+rVV10 single point with density of states (24 atoms, 48 k-points, 405-point k-mesh for the density of states): 4.1 min on 16 vCPUs (Intel Xeon)."]}}